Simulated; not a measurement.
{"material": "P2₁/m MoTe₂(001) on I-42d CdSiAs₂(110)", "family": "metals on semiconductors and insulators", "design": {"substrate": "CdSiAs2", "film": "MoTe2 P2_1/m", "fit": 1}, "method": "One abrupt interface between two stoichiometric slabs in vacuum, at 0 K, with the film strained to the substrate. Indices are on the axes of each space group's standard setting. Each crystal was relaxed beforehand in r²SCAN+rVV10 in VASP. The learned potential PET-MAD ranked its faces and endings, and with D3 chose the arrangement, and but for magnetic metals and some other magnets set the film's thinning and inner displacements and each slab's far face, which DFT holds as they are. r²SCAN+rVV10 in our DFT code (PAW, 480 eV, dipole correction) relaxed up to 6 Å on each side of the interface, and the same atoms of each slab alone, for up to three pairs of endings. The values are those of the pair with the highest work of separation less the cost of its two cuts, which is the potential's less what the bare slabs gain in DFT. Band edges are those of the unstrained bulk crystals in HSE06, plus any spin–orbit shift from r²SCAN in VASP, lined up by the atoms' potentials in each slab's middle, and followed to the interface along any field there.", "check_against_measurements": {"summary": "The barriers were compared with published measurements on 249 pairs, whatever face was measured and with a pair's two barriers related by its measured gap, and were 0.45 eV off for electrons and 0.53 for holes (root mean square), with the largest misses on wide gaps. Their differences between two substrates under one metal beat predicting none, though for electrons only narrowly without the gaps of over 5 eV, but those between two metals on one substrate didn't: they were 0.44 eV off against 0.38, though 70% of those measured at 0.2 eV or more had the right sign. The works were compared with those of 62 pairs, mostly from liquid drops on ceramics or glass and then raised by 28% (the median by which the solid metals' calculated surface energies exceed their liquids' measured surface tensions), and were 0.76 J/m² too high on average, most of all on nitrides, SiC and diamond, and their differences were worse than predicting none (1.04 against 0.54 J/m²). The dipole is unchecked. Where two metals' barriers were calculated to differ by 0.65 eV or more, the measured difference was typically a third of that, so a ranking of metals is the calculation's, and may not hold in real contacts. The 25 electron barriers that were calculated at 0.6 eV or less, with 1.5 eV or more for holes, were 0.5 eV too low on average. About a fifth of the library was added after this comparison: most of its magnets, ordered alloys and semimetals, every crystal of over 24 atoms, and those with Pr, Nd or a noble gas. Eleven electron barriers with those metals, seven of them Cr's, were then 0.77 eV off, or 0.43 without Cr on BN, which was 2.2 eV too low. Three more were stopped unfinished.", "properties": {"electron barrier": {"bar": "missed, with an error in a change of substrate of 0.63 eV, against a bar of 0.40 and 1.31 for predicting no change", "least_change_taken_as_resolved": "0.65 eV"}, "hole barrier": {"bar": "missed, with an error in a change of substrate of 0.80 eV, against a bar of 0.40 and 1.71 for predicting no change", "least_change_taken_as_resolved": "0.8 eV"}}, "failed": {"a barrier's change between two metals on one substrate": "an error of 0.44 eV, against a bar of 0.40 and 0.38 for predicting no change", "work of separation": "an error in a change of 1.04 J/m², against a bar of 0.45 and 0.54 for predicting no change"}}, "known_limit": "Against measurements of liquid metals on crystals with a gap, this method's works of separation did worse than predicting no change. They are those of ideal, clean faces, and can be many times the measured ones, above all on diamond, SiC and nitrides. Our DFT code often warns that a k-mesh, which is shifted off Γ, lacks the crystal's symmetry. For 107 bulk crystals with that warning, the HSE06 gaps were within 0.1 eV of VASP's. Its effect on the slabs is untested.", "warnings": ["Nothing tests how far the two crystals would react in time, or whether this interface could be grown. Other faces, endings or oxygen contents can give very different values."], "caution": "Some of these results are doubtful; see the notes after them.", "substrate": {"formula": "CdSiAs2", "space_group": "I-42d", "lattice_lengths_A": [5.9, 5.9, 10.918], "face": "(110)", "cells_in_the_ending": 1, "outer_planes_before_relaxing": "CdSiAs, As at 0.3 Å, CdSiAs at 2.2 Å, As at 2.4 Å", "on_the_relaxed_bare_face": "each element's outermost atom lies at a depth of 0.0 Å for As, 0.9 Å for Cd and 1.0 Å for Si", "hse06_gap_eV": 1.45, "r2scan_rvv10_gap_without_spin_orbit_coupling_eV": 1.13, "spin_orbit_coupling_included": true, "bare_ionisation_energy_eV": 5.32, "bare_electron_affinity_eV": 3.86}, "film": {"formula": "MoTe2", "space_group": "P2_1/m", "lattice_lengths_A": [6.331, 3.497, 14.167], "face": "(001)", "cells_in_the_ending": 1, "outer_planes_before_relaxing": "Te, Te at 0.6 Å, Mo₂ at 2.1 Å", "on_the_relaxed_bare_face": "each element's outermost atom lies at a depth of 0.0 Å for Te and 1.9 Å for Mo", "note": "The lattice lengths are the unstrained crystal's, and the bare levels the strained film's.", "bare_work_function_eV": 4.71}, "fit": "4 cells of MoTe₂(001) on 2 of CdSiAs₂(110), with [010] along [1-11], in 91.1 Å² and 136 atoms; the film is strained by +4.8% and −1.8% in the plane and −1.2% along its normal", "values": {"electron_barrier_eV": 0.97, "hole_barrier_eV": 0.48, "work_of_separation_J_per_m2": 0.28, "shortest_distance_across_A": 3.46, "interface_dipole_eV": -0.12}, "standard_errors": {"electron_barrier_eV": 0.01, "hole_barrier_eV": 0.01, "interface_dipole_eV": 0.02, "shortest_distance_across_A": 0.02}, "definitions": {"electron_barrier_eV": "The substrate's conduction edge less the Fermi level.", "hole_barrier_eV": "The Fermi level less the substrate's valence edge.", "work_of_separation_J_per_m2": "The energy to part the interface into two relaxed slabs, with the film still strained.", "shortest_distance_across_A": "The shortest distance between an atom of the substrate and one of the film.", "interface_dipole_eV": "How far joining raises the film's levels against the substrate's, from where a common vacuum level puts them.", "standard_errors": "Rough allowances for tied endings, a field in a slab, charge in r²SCAN's bands or a semimetal's gap on the k-mesh. They aren't statistical, and leave out the method's own error."}, "search": ["the learned potential PET-MAD, with D3's dispersion, relaxed 32 placings of 2 pairs of endings, and has a work of separation of 0.31 J/m² for this one", "CdSiAs₂ ends, before relaxing and in one cell of its face, in CdSiAs, As at 0.3 Å, CdSiAs at 2.2 Å, As at 2.4 Å", "MoTe₂ ends, before relaxing and in one cell of its face, in Te, Te at 0.6 Å, Mo₂ at 2.1 Å"], "other_endings": ["in the same DFT with MoTe₂ ending in another arrangement of the same planes, which ranks 0.00 J/m² behind: electron barrier 0.94 eV, hole barrier 0.51 eV, dipole −0.08 eV and work of separation 0.28 J/m², with a bare work function of 4.72 eV for MoTe₂ and Te–As nearest across (its joined cell's furthest atom, of Si, moved 0.75 Å)", "another pair of endings ties with the first, in this ranking or in the potential's alone, so its values could have come first"], "bonding": "shortest distance across 3.46 Å (Te–As, the film's atom first); contacts within 1.17 times their covalent radii and 0.7 Å of both atoms' shortest: none", "structure": {"cell_A": [[6.871, 0.0, 0.0], [3.262, 13.259, 0.0], [0.0, 0.0, 50.4]], "symbols": "As Cd Si As As Cd Si As As Cd Si As As Cd Si As As Cd Si As As Cd Si As As Cd Si As As Cd Si As As Cd Si As As Cd Si As As Cd Si As As Cd Si As As Cd Si As As Cd Si As As Cd Si As As Cd Si As As Cd Si As As Cd Si As As Cd Si As As Cd Si As As Cd Si As As Cd Si As Te Te Mo Mo Te Te Te Te Mo Mo Te Te Te Te Mo Mo Te Te Te Te Mo Mo Te Te Te Te Mo Mo Te Te Te Te Mo Mo Te Te Te Te Mo Mo Te Te Te Te Mo Mo Te Te", "substrate_atoms": 88, "positions_from_the_learned_potential_A": [[2.68, 6.02, 7.54], [2.22, 3.59, 8.43], [6.37, 0.14, 8.49], [6.68, 2.44, 8.03], [6.08, 5.72, 9.92], [1.73, 6.61, 10.01], [5.93, 3.35, 10.07], [3.7, 2.6, 10.34], [7.12, 2.64, 12.02], [0.02, 0.02, 12.21], [2.5, 3.31, 12.22], [2.62, 5.67, 12.35], [3.52, 2.35, 14.12], [5.97, 3.31, 14.29], [3.44, -0.0, 14.29], [6.25, 5.93, 14.45], [2.82, 5.93, 16.2], [2.53, 3.31, 16.37], [0.0, -0.0, 16.37], [6.95, 2.35, 16.54], [6.05, 5.67, 18.29], [3.44, -0.0, 18.46], [5.97, 3.31, 18.46], [3.72, 2.62, 18.63], [7.16, 2.62, 20.37], [0.0, -0.0, 20.54], [2.53, 3.31, 20.54], [2.61, 5.67, 20.71], [3.52, 2.35, 22.46], [5.97, 3.31, 22.63], [3.44, -0.0, 22.63], [6.25, 5.93, 22.8], [2.82, 5.93, 24.56], [2.54, 3.29, 24.71], [6.86, 0.03, 24.7], [6.94, 2.39, 24.88], [6.05, 5.7, 26.6], [1.68, 6.51, 26.9], [5.94, 3.35, 26.81], [3.71, 2.54, 26.98], [7.03, 2.88, 28.85], [6.54, 0.24, 28.59], [2.3, 3.73, 28.39], [2.52, 5.74, 29.35], [7.74, 12.64, 7.54], [7.28, 10.22, 8.43], [4.56, 6.77, 8.49], [4.88, 9.07, 8.03], [4.27, 12.35, 9.92], [6.8, 13.24, 10.01], [4.13, 9.98, 10.07], [8.77, 9.23, 10.34], [5.32, 9.27, 12.02], [5.08, 6.65, 12.21], [7.57, 9.94, 12.22], [7.69, 12.3, 12.35], [8.58, 8.98, 14.12], [4.16, 9.94, 14.29], [1.63, 6.63, 14.29], [4.45, 12.56, 14.45], [7.88, 12.56, 16.2], [7.6, 9.94, 16.37], [5.07, 6.63, 16.37], [5.15, 8.98, 16.54], [4.24, 12.3, 18.29], [1.63, 6.63, 18.46], [4.16, 9.94, 18.46], [8.79, 9.25, 18.63], [5.35, 9.25, 20.37], [5.07, 6.63, 20.54], [7.6, 9.94, 20.54], [7.68, 12.3, 20.71], [8.58, 8.98, 22.46], [4.16, 9.94, 22.63], [1.63, 6.63, 22.63], [4.45, 12.56, 22.8], [7.88, 12.55, 24.56], [7.6, 9.92, 24.7], [5.06, 6.67, 24.69], [5.12, 9.02, 24.89], [4.23, 12.33, 26.62], [6.73, 13.13, 26.88], [4.12, 9.97, 26.83], [8.76, 9.17, 26.98], [5.2, 9.48, 28.87], [4.77, 6.84, 28.58], [7.35, 10.35, 28.41], [7.55, 12.37, 29.35], [2.99, 10.45, 42.86], [8.19, 7.12, 42.3], [8.14, 11.18, 40.92], [3.03, 8.77, 40.76], [9.85, 12.83, 39.44], [8.18, 9.49, 38.82], [4.87, 0.25, 36.04], [3.02, 10.21, 35.44], [9.86, 12.78, 34.12], [8.14, 8.57, 33.95], [8.13, 11.14, 32.65], [3.03, 7.92, 32.02], [6.42, 10.45, 42.86], [4.75, 7.12, 42.3], [4.7, 11.18, 40.92], [6.47, 8.77, 40.76], [6.41, 12.83, 39.44], [4.75, 9.49, 38.82], [1.44, 0.26, 36.06], [6.45, 10.24, 35.46], [6.4, 12.81, 34.1], [4.79, 8.58, 33.94], [4.72, 11.15, 32.57], [6.47, 7.82, 31.97], [3.07, 3.82, 42.86], [1.4, 0.49, 42.3], [1.36, 4.55, 40.92], [3.12, 2.14, 40.76], [3.07, 6.2, 39.44], [1.4, 2.86, 38.82], [8.22, 6.86, 36.03], [3.1, 3.6, 35.42], [3.08, 6.17, 34.08], [1.38, 1.95, 33.95], [1.35, 4.51, 32.6], [3.1, 1.26, 32.0], [6.51, 3.82, 42.86], [4.84, 0.49, 42.3], [4.79, 4.55, 40.92], [6.55, 2.14, 40.76], [6.5, 6.2, 39.44], [4.84, 2.86, 38.82], [4.78, 6.88, 36.04], [6.53, 3.6, 35.44], [6.49, 6.16, 34.1], [4.84, 1.95, 33.93], [4.79, 4.52, 32.55], [6.55, 1.17, 32.01]], "relaxed_positions_A": [[2.68, 6.02, 7.54], [2.22, 3.59, 8.43], [6.37, 0.14, 8.49], [6.68, 2.44, 8.03], [6.08, 5.72, 9.92], [1.73, 6.61, 10.01], [5.93, 3.35, 10.07], [3.7, 2.6, 10.34], [7.12, 2.64, 12.02], [0.02, 0.02, 12.21], [2.5, 3.31, 12.22], [2.62, 5.67, 12.35], [3.52, 2.35, 14.12], [5.97, 3.31, 14.29], [3.44, 0.0, 14.29], [6.25, 5.93, 14.45], [2.82, 5.93, 16.2], [2.53, 3.31, 16.37], [0.0, 0.0, 16.37], [6.95, 2.35, 16.54], [6.05, 5.67, 18.29], [3.44, 0.0, 18.46], [5.97, 3.31, 18.46], [3.72, 2.62, 18.63], [7.16, 2.62, 20.37], [0.0, 0.0, 20.54], [2.53, 3.31, 20.54], [2.61, 5.67, 20.71], [3.52, 2.35, 22.46], [5.97, 3.31, 22.63], [3.44, 0.0, 22.63], [6.25, 5.93, 22.8], [2.82, 5.93, 24.56], [2.53, 3.29, 24.72], [6.87, 0.02, 24.7], [6.94, 2.37, 24.88], [6.03, 5.69, 26.6], [1.67, 6.47, 26.92], [5.94, 3.33, 26.81], [3.72, 2.5, 26.99], [7.03, 2.87, 28.84], [6.54, 0.23, 28.6], [2.3, 3.74, 28.35], [2.52, 5.73, 29.37], [7.74, 12.64, 7.54], [7.28, 10.22, 8.43], [4.56, 6.77, 8.49], [4.88, 9.07, 8.03], [4.27, 12.35, 9.92], [6.8, 13.24, 10.01], [4.13, 9.98, 10.07], [8.77, 9.23, 10.34], [5.32, 9.27, 12.02], [5.08, 6.65, 12.21], [7.57, 9.94, 12.22], [7.69, 12.3, 12.35], [8.58, 8.98, 14.12], [4.16, 9.94, 14.29], [1.63, 6.63, 14.29], [4.45, 12.56, 14.45], [7.88, 12.56, 16.2], [7.6, 9.94, 16.37], [5.07, 6.63, 16.37], [5.15, 8.98, 16.54], [4.24, 12.3, 18.29], [1.63, 6.63, 18.46], [4.16, 9.94, 18.46], [8.79, 9.25, 18.63], [5.35, 9.25, 20.37], [5.07, 6.63, 20.54], [7.6, 9.94, 20.54], [7.68, 12.3, 20.71], [8.58, 8.98, 22.46], [4.16, 9.94, 22.63], [1.63, 6.63, 22.63], [4.45, 12.56, 22.8], [7.88, 12.57, 24.57], [7.59, 9.93, 24.7], [5.06, 6.66, 24.69], [5.12, 9.01, 24.88], [4.22, 12.32, 26.61], [6.74, 13.07, 26.95], [4.12, 9.96, 26.82], [8.77, 9.15, 26.97], [5.2, 9.5, 28.86], [4.75, 6.87, 28.57], [7.34, 10.37, 28.34], [7.59, 12.32, 29.43], [2.97, 10.54, 42.98], [8.17, 7.21, 42.41], [8.12, 11.27, 41.04], [3.01, 8.87, 40.87], [9.83, 12.93, 39.55], [8.17, 9.59, 38.94], [4.86, 0.3, 36.11], [3.02, 10.29, 35.5], [9.85, 12.85, 34.18], [8.18, 8.65, 34.0], [8.15, 11.22, 32.66], [3.03, 7.99, 32.05], [6.4, 10.54, 42.98], [4.73, 7.21, 42.41], [4.69, 11.27, 41.04], [6.45, 8.87, 40.87], [6.4, 12.93, 39.55], [4.73, 9.59, 38.94], [1.44, 0.29, 36.11], [6.45, 10.3, 35.48], [6.42, 12.86, 34.15], [4.74, 8.67, 33.99], [4.71, 11.23, 32.62], [6.47, 7.94, 32.04], [3.06, 3.91, 42.98], [1.39, 0.58, 42.41], [1.34, 4.64, 41.04], [3.1, 2.24, 40.87], [3.05, 6.3, 39.55], [1.38, 2.96, 38.94], [8.22, 6.92, 36.08], [3.1, 3.69, 35.49], [3.06, 6.23, 34.12], [1.39, 2.03, 34.03], [1.35, 4.56, 32.64], [3.09, 1.34, 32.06], [6.49, 3.91, 42.98], [4.82, 0.58, 42.41], [4.77, 4.64, 41.04], [6.54, 2.24, 40.87], [6.49, 6.3, 39.55], [4.82, 2.96, 38.94], [4.78, 6.92, 36.07], [6.53, 3.68, 35.49], [6.5, 6.22, 34.14], [4.81, 2.03, 34.01], [4.79, 4.58, 32.6], [6.54, 1.29, 32.09]], "largest_force_eV_per_A": 0.042}, "notes_on_the_results": {"warnings": ["MoTe₂ has few states at its Fermi level, which its faces, strain or doping can therefore move, and it's calculated without spin–orbit coupling."]}, "run_times": ["structure search with the learned potential PET-MAD and D3 (136 atoms): 215 s on 16 vCPUs (Intel Xeon).", "r²SCAN+rVV10 potentials and edges of a bulk crystal in our DFT code (8 atoms): 9 s on 16 vCPUs (Intel Xeon).", "HSE06 band edges of a bulk crystal in our DFT code (8 atoms): 12 s on 16 vCPUs (AMD EPYC).", "r²SCAN+rVV10 relaxation of a slab in our DFT code, 5 runs (48 to 136 atoms): 64 to 1,154 s each on 16 vCPUs (AMD EPYC, Intel Xeon).", "r²SCAN+rVV10 single point of a slab in our DFT code, 2 runs (136 atoms): 412 to 569 s each on 60 vCPUs (Intel Xeon).", "r²SCAN+rVV10 single point of a slab in our DFT code, 3 runs (48 to 88 atoms): 91 to 434 s each on 16 vCPUs (AMD EPYC, Intel Xeon)."]}